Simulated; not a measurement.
{"formula": "La3AuGeSe7", "space_group": "P6_3", "property": "Bader charges", "method": {"name": "r²SCAN+rVV10, with Bader's analysis of the density", "program": "our DFT code", "known_error": "In our tests on over 100 crystals, our DFT code's and VASP's mean charges of an element differed by 0.01 e in the median, and by about 0.3 e at most, in perchlorates, where our DFT code's match a calculation with all the electrons."}, "notes": ["Sites are numbered by element in the order of the structure's list, and are given only where an element's atoms differ by 0.05 e or more.", "A Bader charge is not an oxidation state: in a salt it's usually smaller, and in an alloy it also counts how the atoms share the space.", "Our own script averages the atoms' charges, and gives any maximum of the density on a bond between two like atoms of a non-metal or metalloid to those atoms.", "The values leave out spin–orbit coupling.", "The remaining notes are on the crystal's structure and ground state.", "The gap in r²SCAN+rVV10 is typically 20 to 30% too narrow, by our tests."], "structure": {"cell": {"a": 10.788, "c": 6.163}, "sites": [["La", "6c", 0.1288, 0.3564, 0], ["Au", "2a", 0, 0, 0.0261], ["Ge", "2b", "1/3", "2/3", 0.4133], ["Se", "2b", "1/3", "2/3", 0.7911], ["Se", "6c", 0.0967, 0.2679, 0.5142], ["Se", "6c", 0.1025, 0.5812, 0.2606]], "relaxed_in": "r²SCAN+rVV10", "starting_structure": "a guess, made by putting other elements into another crystal's structure, and relaxing or resizing it with learned potentials"}, "values": {"mean_charges_e": {"La": 1.86, "Au": -0.15, "Ge": 1.03, "Se": -0.92}, "charges_of_unlike_sites_e": {"Se1": -0.91, "Se2": -0.96, "Se3": -0.89}, "mean_basin_volumes_Å3": {"La": 21.6, "Au": 21.9, "Ge": 14.5, "Se": 29.9}}, "ground_state": {"method": "r²SCAN+rVV10", "program": "our DFT code", "energy_above_hull_meV_per_atom": 0, "magnetic_order": "none"}, "run_times": {"this_property": ["Our DFT code, r²SCAN+rVV10 single point with Bader charges (24 atoms, 96 k-points): 43 s on 16 vCPUs (AMD EPYC)."]}}